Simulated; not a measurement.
{"material": "Pmmn Ag₃Sn(100) on Fm-3m GeTe(110)", "family": "metals on semiconductors and insulators", "design": {"substrate": "GeTe Fm-3m", "film": "Ag3Sn", "fit": 1}, "method": "One abrupt interface between two stoichiometric slabs in vacuum, at 0 K, with the film strained to the substrate. Indices are on the axes of each space group's standard setting. Each crystal was relaxed beforehand in r²SCAN+rVV10 in VASP. The learned potential PET-MAD ranked its faces and endings, and with D3 chose the arrangement, and but for magnetic metals and some other magnets set the film's thinning and inner displacements and each slab's far face, which DFT holds as they are. r²SCAN+rVV10 in our DFT code (PAW, 480 eV, dipole correction) relaxed up to 6 Å on each side of the interface, and the same atoms of each slab alone, for up to three pairs of endings. The values are those of the pair with the highest work of separation less the cost of its two cuts, which is the potential's less what the bare slabs gain in DFT. Band edges are those of the unstrained bulk crystals in HSE06, plus any spin–orbit shift from r²SCAN in VASP, lined up by the atoms' potentials in each slab's middle, and followed to the interface along any field there.", "check_against_measurements": {"summary": "The barriers were compared with published measurements on 249 pairs, whatever face was measured and with a pair's two barriers related by its measured gap, and were 0.45 eV off for electrons and 0.53 for holes (root mean square), with the largest misses on wide gaps. Their differences between two substrates under one metal beat predicting none, though for electrons only narrowly without the gaps of over 5 eV, but those between two metals on one substrate didn't: they were 0.44 eV off against 0.38, though 70% of those measured at 0.2 eV or more had the right sign. The works were compared with those of 62 pairs, mostly from liquid drops on ceramics or glass and then raised by 28% (the median by which the solid metals' calculated surface energies exceed their liquids' measured surface tensions), and were 0.76 J/m² too high on average, most of all on nitrides, SiC and diamond, and their differences were worse than predicting none (1.04 against 0.54 J/m²). The dipole is unchecked. Where two metals' barriers were calculated to differ by 0.65 eV or more, the measured difference was typically a third of that, so a ranking of metals is the calculation's, and may not hold in real contacts. The 25 electron barriers that were calculated at 0.6 eV or less, with 1.5 eV or more for holes, were 0.5 eV too low on average. About a fifth of the library was added after this comparison: most of its magnets, ordered alloys and semimetals, every crystal of over 24 atoms, and those with Pr, Nd or a noble gas. Eleven electron barriers with those metals, seven of them Cr's, were then 0.77 eV off, or 0.43 without Cr on BN, which was 2.2 eV too low. Three more were stopped unfinished.", "properties": {"electron barrier": {"bar": "missed, with an error in a change of substrate of 0.63 eV, against a bar of 0.40 and 1.31 for predicting no change", "least_change_taken_as_resolved": "0.65 eV"}, "hole barrier": {"bar": "missed, with an error in a change of substrate of 0.80 eV, against a bar of 0.40 and 1.71 for predicting no change", "least_change_taken_as_resolved": "0.8 eV"}}, "failed": {"a barrier's change between two metals on one substrate": "an error of 0.44 eV, against a bar of 0.40 and 0.38 for predicting no change", "work of separation": "an error in a change of 1.04 J/m², against a bar of 0.45 and 0.54 for predicting no change"}}, "warnings": ["Spin–orbit coupling may close or invert GeTe's gap, which these edges don't allow for, so they may be out by a few tenths of an eV.", "Nothing tests how far the two crystals would react in time, or whether this interface could be grown. Other faces, endings or oxygen contents can give very different values."], "caution": "Some of these results are doubtful; see the notes after them.", "substrate": {"formula": "GeTe", "space_group": "Fm-3m", "lattice_lengths_A": [5.945, 5.945, 5.945], "face": "(110)", "cells_in_the_ending": 1, "outer_planes_before_relaxing": "GeTe, GeTe at 2.1 Å", "on_the_relaxed_bare_face": "each element's outermost atom lies at a depth of 0.0 Å for Te and 0.3 Å for Ge", "hse06_gap_eV": 0.28, "r2scan_rvv10_gap_without_spin_orbit_coupling_eV": 0.12, "spin_orbit_coupling_included": true, "bare_ionisation_energy_eV": 4.55, "bare_electron_affinity_eV": 4.27}, "film": {"formula": "Ag3Sn", "space_group": "Pmmn", "lattice_lengths_A": [4.764, 6.022, 5.165], "face": "(100)", "cells_in_the_ending": 1, "outer_planes_before_relaxing": "Ag₃Sn, Ag₃Sn at 2.4 Å", "on_the_relaxed_bare_face": "each element's outermost atom lies at a depth of 0.0 Å for Sn and 0.1 Å for Ag", "note": "The lattice lengths are the unstrained crystal's, and the bare levels the strained film's.", "bare_work_function_eV": 4.56}, "fit": "4 cells of Ag₃Sn(100) on 5 of GeTe(110), with [010] along [001], in 124.9 Å² and 190 atoms; the film is strained by +1.7% and −1.3% in the plane and +0.0% along its normal", "values": {"electron_barrier_eV": 0.24, "hole_barrier_eV": 0.04, "work_of_separation_J_per_m2": 0.86, "shortest_distance_across_A": 2.77, "interface_dipole_eV": 0.04}, "standard_errors": {"electron_barrier_eV": 0.2, "hole_barrier_eV": 0.2, "interface_dipole_eV": 0.2}, "definitions": {"electron_barrier_eV": "The substrate's conduction edge less the Fermi level.", "hole_barrier_eV": "The Fermi level less the substrate's valence edge.", "work_of_separation_J_per_m2": "The energy to part the interface into two relaxed slabs, with the film still strained.", "shortest_distance_across_A": "The shortest distance between an atom of the substrate and one of the film.", "interface_dipole_eV": "How far joining raises the film's levels against the substrate's, from where a common vacuum level puts them.", "standard_errors": "Rough allowances for tied endings, a field in a slab, charge in r²SCAN's bands or a semimetal's gap on the k-mesh. They aren't statistical, and leave out the method's own error."}, "search": ["the learned potential PET-MAD, with D3's dispersion, relaxed 32 placings, and has a work of separation of 0.96 J/m² for this one", "GeTe ends, before relaxing and in one cell of its face, in GeTe, GeTe at 2.1 Å", "Ag₃Sn ends, before relaxing and in one cell of its face, in Ag₃Sn, Ag₃Sn at 2.4 Å"], "other_endings": [], "bonding": "shortest distance across 2.77 Å (Sn–Ge, the film's atom first); contacts within 1.17 times their covalent radii and 0.7 Å of both atoms' shortest: Sn–Ge 3.2 per nm² at 2.77–2.95 Å, Ag–Te 8.8 per nm² at 2.79–3.28 Å, Ag–Ge 4.8 per nm² at 2.96–3.09 Å", "structure": {"cell_A": [[0.0, 5.945, 0.0], [-21.018, 0.0, 0.0], [0.0, 0.0, 48.0]], "symbols": "Ge Te Ge Te Ge Te Ge Te Ge Te Ge Te Ge Te Ge Te Ge Te Ge Te Ge Te Ge Te Ge Te Ge Te Ge Te Ge Te Ge Te Ge Te Ge Te Ge Te Ge Te Ge Te Ge Te Ge Te Ge Te Ge Te Ge Te Ge Te Ge Te Ge Te Ge Te Ge Te Ge Te Ge Te Ge Te Ge Te Ge Te Ge Te Ge Te Ge Te Ge Te Ge Te Ge Te Ge Te Ge Te Ge Te Ge Te Ge Te Ge Te Ge Te Ge Te Ge Te Ge Te Ge Te Ge Te Ag Ag Ag Sn Ag Ag Ag Sn Ag Ag Ag Sn Ag Ag Ag Sn Ag Ag Ag Sn Ag Ag Ag Sn Ag Ag Ag Sn Ag Ag Ag Sn Ag Ag Ag Sn Ag Ag Ag Sn Ag Ag Ag Sn Ag Ag Ag Sn Ag Ag Ag Sn Ag Ag Ag Sn Ag Ag Ag Sn Ag Ag Ag Sn Ag Ag Ag Sn Ag Ag Ag Sn Ag Ag Ag Sn Ag Ag Ag Sn", "substrate_atoms": 110, "positions_from_the_learned_potential_A": [[-16.81, 0.17, 7.64], [-16.81, 2.89, 7.35], [-14.71, 3.04, 9.23], [-14.71, 5.88, 9.48], [-16.81, 0.19, 11.76], [-16.81, 2.92, 11.68], [-14.71, 2.97, 13.71], [-14.71, 0.0, 13.71], [-16.81, 0.0, 15.82], [-16.81, 2.97, 15.82], [-14.71, 2.97, 17.92], [-14.71, 0.0, 17.92], [-16.81, 0.0, 20.02], [-16.81, 2.97, 20.02], [-14.71, 2.97, 22.12], [-14.71, 0.0, 22.12], [-16.86, 5.8, 24.18], [-16.84, 3.03, 24.19], [-14.7, 2.86, 26.32], [-14.7, 0.06, 26.25], [-16.68, 5.78, 28.51], [-16.66, 3.04, 28.46], [-12.61, 0.17, 7.64], [-12.61, 2.89, 7.35], [-10.51, 3.04, 9.23], [-10.51, 5.88, 9.48], [-12.61, 0.19, 11.76], [-12.61, 2.92, 11.68], [-10.51, 2.97, 13.71], [-10.51, 0.0, 13.71], [-12.61, 0.0, 15.82], [-12.61, 2.97, 15.82], [-10.51, 2.97, 17.92], [-10.51, 0.0, 17.92], [-12.61, 0.0, 20.02], [-12.61, 2.97, 20.02], [-10.51, 2.97, 22.12], [-10.51, 0.0, 22.12], [-12.63, 5.83, 24.16], [-12.62, 3.03, 24.17], [-10.52, 2.87, 26.29], [-10.52, 0.07, 26.24], [-12.61, 5.7, 28.09], [-12.6, 3.0, 28.19], [-8.4, 0.17, 7.64], [-8.4, 2.89, 7.35], [-6.3, 3.04, 9.23], [-6.3, 5.88, 9.48], [-8.41, 0.19, 11.76], [-8.41, 2.92, 11.68], [-6.31, 2.97, 13.71], [-6.31, 0.0, 13.71], [-8.41, 0.0, 15.82], [-8.41, 2.97, 15.82], [-6.31, 2.97, 17.92], [-6.31, 0.0, 17.92], [-8.41, 0.0, 20.02], [-8.41, 2.97, 20.02], [-6.31, 2.97, 22.12], [-6.31, 0.0, 22.12], [-8.35, 5.81, 24.17], [-8.39, 3.03, 24.17], [-6.33, 2.88, 26.39], [-6.33, 0.08, 26.37], [-8.46, 5.78, 28.3], [-8.55, 3.05, 28.36], [-4.2, 0.17, 7.64], [-4.2, 2.89, 7.35], [-2.1, 3.04, 9.23], [-2.1, 5.88, 9.48], [-4.2, 0.19, 11.76], [-4.2, 2.92, 11.68], [-2.1, 2.97, 13.71], [-2.1, 0.0, 13.71], [-4.2, 0.0, 15.82], [-4.2, 2.97, 15.82], [-2.1, 2.97, 17.92], [-2.1, 0.0, 17.92], [-4.2, 0.0, 20.02], [-4.2, 2.97, 20.02], [-2.1, 2.97, 22.12], [-2.1, 0.0, 22.12], [-4.18, 5.81, 24.2], [-4.22, 3.04, 24.25], [-2.1, 2.9, 26.39], [-2.1, 0.09, 26.37], [-4.13, 5.79, 28.43], [-4.27, 3.04, 28.4], [-21.01, 0.17, 7.64], [-21.02, 2.89, 7.35], [-18.91, 3.04, 9.23], [-18.91, 5.88, 9.48], [-21.02, 0.19, 11.76], [-0.0, 2.92, 11.68], [-18.92, 2.97, 13.71], [-18.92, 0.0, 13.71], [0.0, 0.0, 15.82], [0.0, 2.97, 15.82], [-18.92, 2.97, 17.92], [-18.92, 0.0, 17.92], [0.0, 0.0, 20.02], [0.0, 2.97, 20.02], [-18.92, 2.97, 22.12], [-18.92, 0.0, 22.12], [-20.96, 5.82, 24.27], [-20.99, 3.03, 24.28], [-18.89, 2.86, 26.42], [-18.88, 0.06, 26.41], [-0.04, 5.8, 28.44], [-21.01, 3.04, 28.4], [-2.24, 2.88, 40.42], [-4.81, 4.38, 40.39], [-4.81, 1.37, 40.39], [-2.22, 5.85, 40.65], [-5.72, 5.85, 38.06], [-3.08, 4.4, 38.06], [-3.07, 1.35, 38.06], [-5.69, 2.88, 38.04], [-2.23, 2.87, 35.66], [-4.8, 4.36, 35.66], [-4.8, 1.39, 35.66], [-2.2, 5.84, 35.66], [-5.65, 5.85, 33.33], [-3.07, 4.37, 33.25], [-3.08, 1.36, 33.23], [-5.69, 2.86, 33.32], [-2.24, 2.85, 30.87], [-4.87, 4.34, 30.98], [-4.86, 1.37, 30.88], [-2.24, 5.84, 30.74], [-7.49, 2.88, 40.42], [-10.07, 4.38, 40.39], [-10.06, 1.37, 40.39], [-7.47, 5.85, 40.65], [-10.98, 5.85, 38.06], [-8.33, 4.4, 38.06], [-8.33, 1.35, 38.06], [-10.94, 2.88, 38.04], [-7.48, 2.87, 35.66], [-10.06, 4.36, 35.66], [-10.06, 1.39, 35.66], [-7.46, 5.84, 35.66], [-10.93, 5.84, 33.3], [-8.35, 4.38, 33.29], [-8.35, 1.37, 33.3], [-10.92, 2.88, 33.27], [-7.46, 2.86, 31.0], [-10.08, 4.37, 30.87], [-10.07, 1.35, 30.87], [-7.39, 5.87, 30.91], [-12.75, 2.88, 40.42], [-15.32, 4.38, 40.39], [-15.32, 1.37, 40.39], [-12.72, 5.85, 40.65], [-16.23, 5.85, 38.06], [-13.59, 4.4, 38.06], [-13.58, 1.35, 38.06], [-16.2, 2.88, 38.04], [-12.74, 2.87, 35.66], [-15.31, 4.36, 35.66], [-15.31, 1.39, 35.66], [-12.71, 5.84, 35.66], [-16.23, 5.85, 33.23], [-13.61, 4.38, 33.29], [-13.62, 1.38, 33.29], [-16.18, 2.87, 33.27], [-12.71, 2.86, 31.0], [-15.27, 4.37, 30.85], [-15.32, 1.34, 30.83], [-12.71, 5.88, 30.88], [-18.0, 2.88, 40.42], [-20.58, 4.38, 40.39], [-20.57, 1.37, 40.39], [-17.98, 5.85, 40.65], [-0.47, 5.85, 38.06], [-18.84, 4.4, 38.06], [-18.84, 1.35, 38.06], [-0.43, 2.88, 38.04], [-17.99, 2.87, 35.66], [-20.57, 4.36, 35.66], [-20.57, 1.39, 35.66], [-17.97, 5.84, 35.66], [-0.46, 5.85, 33.29], [-18.85, 4.36, 33.31], [-18.87, 1.38, 33.3], [-0.47, 2.86, 33.33], [-18.07, 2.84, 30.98], [-20.63, 4.32, 31.01], [-20.64, 1.37, 30.89], [-18.16, 5.84, 30.89]], "relaxed_positions_A": [[-16.81, 0.17, 7.64], [-16.81, 2.89, 7.35], [-14.71, 3.04, 9.23], [-14.71, 5.88, 9.48], [-16.81, 0.19, 11.76], [-16.81, 2.92, 11.68], [-14.71, 2.97, 13.71], [-14.71, 0.0, 13.71], [-16.81, 0.0, 15.82], [-16.81, 2.97, 15.82], [-14.71, 2.97, 17.92], [-14.71, 0.0, 17.92], [-16.81, 0.0, 20.02], [-16.81, 2.97, 20.02], [-14.71, 2.97, 22.12], [-14.71, 0.0, 22.12], [-16.86, 5.77, 24.17], [-16.84, 2.99, 24.18], [-14.69, 2.8, 26.35], [-14.71, -0.0, 26.27], [-16.7, 5.76, 28.57], [-16.65, 2.96, 28.51], [-12.61, 0.17, 7.64], [-12.61, 2.89, 7.35], [-10.51, 3.04, 9.23], [-10.51, 5.88, 9.48], [-12.61, 0.19, 11.76], [-12.61, 2.92, 11.68], [-10.51, 2.97, 13.71], [-10.51, 0.0, 13.71], [-12.61, 0.0, 15.82], [-12.61, 2.97, 15.82], [-10.51, 2.97, 17.92], [-10.51, 0.0, 17.92], [-12.61, 0.0, 20.02], [-12.61, 2.97, 20.02], [-10.51, 2.97, 22.12], [-10.51, 0.0, 22.12], [-12.64, 5.81, 24.16], [-12.61, 2.99, 24.14], [-10.52, 2.82, 26.3], [-10.5, 0.0, 26.26], [-12.61, 5.67, 28.09], [-12.57, 2.94, 28.21], [-8.4, 0.17, 7.64], [-8.4, 2.89, 7.35], [-6.3, 3.04, 9.23], [-6.3, 5.88, 9.48], [-8.41, 0.19, 11.76], [-8.41, 2.92, 11.68], [-6.31, 2.97, 13.71], [-6.31, 0.0, 13.71], [-8.41, 0.0, 15.82], [-8.41, 2.97, 15.82], [-6.31, 2.97, 17.92], [-6.31, 0.0, 17.92], [-8.41, 0.0, 20.02], [-8.41, 2.97, 20.02], [-6.31, 2.97, 22.12], [-6.31, 0.0, 22.12], [-8.35, 5.79, 24.16], [-8.38, 2.99, 24.15], [-6.32, 2.83, 26.42], [-6.27, 0.02, 26.37], [-8.39, 5.74, 28.25], [-8.53, 2.99, 28.38], [-4.2, 0.17, 7.64], [-4.2, 2.89, 7.35], [-2.1, 3.04, 9.23], [-2.1, 5.88, 9.48], [-4.2, 0.19, 11.76], [-4.2, 2.92, 11.68], [-2.1, 2.97, 13.71], [-2.1, 0.0, 13.71], [-4.2, 0.0, 15.82], [-4.2, 2.97, 15.82], [-2.1, 2.97, 17.92], [-2.1, 0.0, 17.92], [-4.2, 0.0, 20.02], [-4.2, 2.97, 20.02], [-2.1, 2.97, 22.12], [-2.1, 0.0, 22.12], [-4.18, 5.79, 24.17], [-4.2, 2.99, 24.24], [-2.1, 2.86, 26.35], [-2.09, 0.03, 26.3], [-4.04, 5.78, 28.48], [-4.26, 2.99, 28.44], [-21.01, 0.17, 7.64], [-21.02, 2.89, 7.35], [-18.91, 3.04, 9.23], [-18.91, 5.88, 9.48], [-21.02, 0.19, 11.76], [-0.0, 2.92, 11.68], [-18.92, 2.97, 13.71], [-18.92, 0.0, 13.71], [0.0, 0.0, 15.82], [0.0, 2.97, 15.82], [-18.92, 2.97, 17.92], [-18.92, 0.0, 17.92], [0.0, 0.0, 20.02], [0.0, 2.97, 20.02], [-18.92, 2.97, 22.12], [-18.92, 0.0, 22.12], [-20.94, 5.82, 24.3], [-21.01, 3.0, 24.28], [-18.9, 2.84, 26.44], [-18.93, 0.02, 26.4], [-0.09, 5.78, 28.4], [-21.01, 3.0, 28.43], [-2.25, 2.87, 40.43], [-4.83, 4.37, 40.4], [-4.82, 1.36, 40.4], [-2.23, 5.84, 40.66], [-5.74, 5.84, 38.06], [-3.09, 4.39, 38.07], [-3.09, 1.34, 38.07], [-5.7, 2.86, 38.05], [-2.24, 2.86, 35.67], [-4.82, 4.35, 35.67], [-4.82, 1.38, 35.67], [-2.22, 5.83, 35.67], [-5.67, 5.83, 33.34], [-3.1, 4.37, 33.24], [-3.12, 1.36, 33.24], [-5.71, 2.85, 33.32], [-2.27, 2.84, 30.88], [-4.92, 4.35, 30.96], [-4.9, 1.35, 30.89], [-2.21, 5.83, 30.8], [-7.51, 2.87, 40.43], [-10.08, 4.37, 40.4], [-10.08, 1.36, 40.4], [-7.48, 5.84, 40.66], [-10.99, 5.84, 38.06], [-8.35, 4.39, 38.07], [-8.34, 1.34, 38.07], [-10.96, 2.86, 38.05], [-7.49, 2.86, 35.67], [-10.07, 4.35, 35.67], [-10.07, 1.38, 35.67], [-7.47, 5.83, 35.67], [-10.95, 5.84, 33.33], [-8.37, 4.38, 33.29], [-8.37, 1.36, 33.3], [-10.94, 2.87, 33.29], [-7.5, 2.86, 31.01], [-10.11, 4.38, 30.89], [-10.1, 1.35, 30.92], [-7.44, 5.87, 30.93], [-12.76, 2.87, 40.43], [-15.33, 4.37, 40.4], [-15.33, 1.36, 40.4], [-12.74, 5.84, 40.66], [-16.25, 5.84, 38.06], [-13.6, 4.39, 38.07], [-13.59, 1.34, 38.07], [-16.21, 2.86, 38.05], [-12.75, 2.86, 35.67], [-15.33, 4.35, 35.67], [-15.33, 1.38, 35.67], [-12.73, 5.83, 35.67], [-16.23, 5.84, 33.25], [-13.62, 4.37, 33.29], [-13.63, 1.37, 33.3], [-16.19, 2.87, 33.3], [-12.73, 2.86, 31.0], [-15.27, 4.38, 30.87], [-15.3, 1.34, 30.86], [-12.72, 5.86, 30.91], [-18.02, 2.87, 40.43], [-20.59, 4.37, 40.4], [-20.59, 1.36, 40.4], [-17.99, 5.84, 40.66], [-0.48, 5.84, 38.06], [-18.85, 4.39, 38.07], [-18.85, 1.34, 38.07], [-0.45, 2.86, 38.05], [-18.0, 2.86, 35.67], [-20.58, 4.35, 35.67], [-20.58, 1.38, 35.67], [-17.98, 5.83, 35.67], [-0.46, 5.83, 33.3], [-18.87, 4.35, 33.32], [-18.9, 1.37, 33.31], [-0.49, 2.85, 33.34], [-18.07, 2.83, 31.01], [-20.61, 4.32, 31.0], [-20.62, 1.34, 30.91], [-18.12, 5.83, 30.94]], "largest_force_eV_per_A": 0.046}, "notes_on_the_results": {"known_limit": "Against measurements of liquid metals on crystals with a gap, this method's works of separation did worse than predicting no change. They are those of ideal, clean faces, and can be many times the measured ones, above all on diamond, SiC and nitrides. Our DFT code often warns that a k-mesh, which is shifted off Γ, lacks the crystal's symmetry. For 107 bulk crystals with that warning, the HSE06 gaps were within 0.1 eV of VASP's. Its effect on the slabs is untested. ", "warnings": ["The Fermi level has reached r²SCAN's own valence band, whose carriers hold it back, so the barriers are less sure. The edges are read just behind the relaxed atoms."]}, "run_times": ["structure search with the learned potential PET-MAD and D3 (190 atoms): 242 s on 16 vCPUs (Intel Xeon).", "r²SCAN+rVV10 potentials and edges of a bulk crystal in our DFT code (2 atoms): 3 s on 16 vCPUs (AMD EPYC).", "HSE06 band edges of a bulk crystal in our DFT code (2 atoms): 5 s on 16 vCPUs (AMD EPYC).", "r²SCAN+rVV10 relaxation of a slab in our DFT code (190 atoms): 1,312 s on 60 vCPUs (Intel Xeon).", "r²SCAN+rVV10 single point of a slab in our DFT code (190 atoms): 654 s on 60 vCPUs (Intel Xeon).", "r²SCAN+rVV10 relaxation of a slab in our DFT code, 2 runs (80 to 110 atoms): 211 to 390 s each on 16 vCPUs (Intel Xeon).", "r²SCAN+rVV10 single point of a slab in our DFT code, 2 runs (80 to 110 atoms): 167 to 243 s each on 16 vCPUs (Intel Xeon)."]}